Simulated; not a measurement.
{"material": "Pnma GeS(100) on P-42₁m AgYTe₂(101)", "family": "junctions of semiconductors and insulators", "design": {"substrate": "AgYTe2", "film": "GeS", "fit": 1}, "method": "One abrupt interface between two stoichiometric slabs in vacuum, at 0 K, with the film strained to the substrate. Indices are on the axes of each space group's standard setting. Each crystal was relaxed beforehand in r²SCAN+rVV10 in VASP. The learned potential PET-MAD ranked its faces and endings, and with D3 chose the arrangement, and but for magnetic metals and some other magnets set the film's thinning and inner displacements and each slab's far face, which DFT holds as they are. r²SCAN+rVV10 in our DFT code (PAW, 480 eV, dipole correction) relaxed up to 6 Å on each side of the interface, and the same atoms of each slab alone, for up to three pairs of endings. The values are those of the pair with the highest work of separation less the cost of its two cuts, which is the potential's less what the bare slabs gain in DFT. Band edges are those of the unstrained bulk crystals in HSE06, plus any spin–orbit shift from r²SCAN in VASP, lined up by the atoms' potentials in each slab's middle, and followed to the interface along any field there.", "check_against_measurements": {"summary": "The valence offsets were compared with published measurements on 103 pairs, whatever face was measured, and the conduction offsets on 40, many of them derived from measured gaps. They were 0.91 and 0.93 eV off (root mean square). Half of the valence offsets were within 0.38 eV, but 19 missed by over 1 eV, and the worst by 3.9 eV. Sorted afterwards, those with a face that is said to be made neutral by a partly filled plane, or with a warning of a field, did no better than predicting no change, and those with a gap of over 6 eV were about 1.2 eV off. The work and the dipole are unchecked. About a fifth of the library was added after this comparison: most of its magnets, ordered alloys and semimetals, every crystal of over 24 atoms, and those with Pr, Nd or a noble gas.", "properties": {"valence offset": {"bar": "missed, with a mean error in a change of 0.92 eV, against a bar of 0.35 and 1.76 for predicting no change", "least_change_taken_as_resolved": "0.95 eV"}, "conduction offset": {"bar": "missed, with a mean error in a change of 0.70 eV, against a bar of 0.35 and 1.42 for predicting no change", "least_change_taken_as_resolved": "0.95 eV"}}}, "warnings": ["Nothing tests how far the two crystals would react in time, or whether this interface could be grown. Other faces, endings or oxygen contents can give very different values."], "substrate": {"formula": "AgYTe2", "space_group": "P-42_1m", "lattice_lengths_A": [7.124, 7.124, 4.634], "face": "(101)", "cells_in_the_ending": 1, "outer_planes_before_relaxing": "Te₂, Ag at 0.3 Å, Y at 1.1 Å, Y at 1.5 Å", "on_the_relaxed_bare_face": "each element's outermost atom lies at a depth of 0.0 Å for Te, 0.9 Å for Ag and 1.3 Å for Y", "hse06_gap_eV": 1.44, "r2scan_rvv10_gap_without_spin_orbit_coupling_eV": 1.08, "spin_orbit_coupling_included": true, "bare_ionisation_energy_eV": 5.46, "bare_electron_affinity_eV": 4.02}, "film": {"formula": "GeS", "space_group": "Pnma", "lattice_lengths_A": [10.519, 3.602, 4.409], "face": "(100)", "cells_in_the_ending": 1, "outer_planes_before_relaxing": "GeS, GeS at 2.5 Å", "on_the_relaxed_bare_face": "each element's outermost atom lies at a depth of 0.0 Å for Ge and 0.3 Å for S", "note": "The lattice lengths are the unstrained crystal's, and the bare levels the strained film's.", "hse06_gap_eV": 1.69, "r2scan_rvv10_gap_without_spin_orbit_coupling_eV": 1.3, "spin_orbit_coupling_included": true, "bare_ionisation_energy_eV": 5.08, "bare_electron_affinity_eV": 3.39}, "fit": "4 cells of GeS(100) on 1 of AgYTe₂(101), with [010] along [010], in 60.5 Å² and 128 atoms; the film is strained by −1.1% and −3.6% in the plane and +0.9% along its normal", "values": {"valence_offset_eV": -0.2, "conduction_offset_eV": 0.05, "work_of_separation_J_per_m2": 0.36, "shortest_distance_across_A": 2.71, "interface_dipole_eV": -0.59, "alignment": "between types I and II, as the two conduction edges are nearly level"}, "standard_errors": {}, "definitions": {"valence_offset_eV": "The film's valence edge less the substrate's.", "conduction_offset_eV": "The film's conduction edge less the substrate's.", "work_of_separation_J_per_m2": "The energy to part the interface into two relaxed slabs, with the film still strained.", "shortest_distance_across_A": "The shortest distance between an atom of the substrate and one of the film.", "interface_dipole_eV": "How far joining raises the film's levels against the substrate's, from where a common vacuum level puts them."}, "search": ["the learned potential PET-MAD, with D3's dispersion, relaxed 32 placings, and has a work of separation of 0.33 J/m² for this one", "AgYTe₂ ends, before relaxing and in one cell of its face, in Te₂, Ag at 0.3 Å, Y at 1.1 Å, Y at 1.5 Å", "GeS ends, before relaxing and in one cell of its face, in GeS, GeS at 2.5 Å"], "other_endings": [], "bonding": "shortest distance across 2.71 Å (S–Y, the film's atom first); contacts within 1.17 times their covalent radii and 0.7 Å of both atoms' shortest: S–Y 1.7 per nm² at 2.71 Å, Ge–Te 3.3 per nm² at 2.90–2.98 Å", "structure": {"cell_A": [[7.124, 0.0, 0.0], [0.0, 8.499, 0.0], [0.0, 0.0, 64.0]], "symbols": "Te Te Ag Y Y Ag Te Te Te Te Ag Y Y Ag Te Te Te Te Ag Y Y Ag Te Te Te Te Ag Y Y Ag Te Te Te Te Ag Y Y Ag Te Te Te Te Ag Y Y Ag Te Te Ge S S Ge Ge S S Ge Ge S S Ge Ge S S Ge Ge S S Ge Ge S S Ge Ge S S Ge Ge S S Ge Ge S S Ge Ge S S Ge Ge S S Ge Ge S S Ge Ge S S Ge Ge S S Ge Ge S S Ge Ge S S Ge Ge S S Ge Ge S S Ge Ge S S Ge Ge S S Ge", "substrate_atoms": 48, "positions_from_the_learned_potential_A": [[1.29, 3.07, 7.67], [2.2, 7.25, 7.82], [3.2, 1.19, 8.57], [0.12, 0.56, 8.92], [3.28, 4.74, 9.18], [0.04, 4.21, 9.92], [5.64, 6.61, 9.94], [5.04, 2.32, 10.22], [1.46, 0.54, 11.6], [2.11, 4.63, 11.9], [3.61, 7.09, 11.89], [0.0, 6.61, 12.65], [3.56, 2.12, 13.02], [0.0, 1.61, 13.8], [5.68, 4.11, 13.85], [5.0, 8.17, 14.13], [1.44, 6.52, 15.42], [2.12, 2.09, 15.7], [3.56, 4.59, 15.75], [0.0, 4.08, 16.53], [3.56, 8.09, 16.9], [0.0, 7.58, 17.69], [5.68, 1.58, 17.73], [5.0, 5.65, 18.01], [1.44, 4.0, 19.31], [2.12, 8.07, 19.58], [3.56, 2.07, 19.63], [0.0, 1.56, 20.42], [3.56, 5.56, 20.79], [0.0, 5.05, 21.57], [5.68, 7.55, 21.62], [5.0, 3.12, 21.9], [1.44, 1.47, 23.19], [2.12, 5.54, 23.47], [3.56, 8.04, 23.51], [0.0, 7.53, 24.3], [3.55, 2.99, 24.65], [7.11, 2.43, 25.45], [5.73, 4.96, 25.32], [4.97, 0.56, 25.8], [1.56, 7.37, 27.06], [2.1, 2.98, 27.36], [3.6, 5.33, 27.16], [7.02, 4.96, 27.98], [3.55, 0.6, 28.75], [6.79, 8.31, 28.79], [5.92, 2.38, 29.23], [4.85, 6.42, 29.42], [6.56, 4.61, 56.33], [4.77, 3.01, 56.02], [6.55, 5.12, 53.96], [4.77, 6.72, 53.66], [6.56, 3.36, 50.93], [4.78, 4.97, 50.64], [6.56, 7.09, 48.54], [4.78, 5.49, 48.25], [6.57, 4.53, 45.62], [4.78, 2.93, 45.32], [6.56, 5.06, 43.23], [4.78, 6.66, 42.94], [6.56, 3.36, 40.31], [4.78, 4.97, 40.02], [6.56, 7.09, 37.92], [4.78, 5.49, 37.63], [6.61, 4.3, 34.88], [4.78, 2.78, 34.68], [6.55, 5.04, 32.54], [4.75, 6.67, 32.37], [6.56, 0.36, 56.33], [4.77, 7.26, 56.02], [6.55, 0.87, 53.96], [4.77, 2.48, 53.66], [6.56, 7.61, 50.93], [4.78, 0.72, 50.64], [6.56, 2.84, 48.54], [4.78, 1.24, 48.25], [6.57, 0.28, 45.62], [4.78, 7.18, 45.32], [6.56, 0.81, 43.23], [4.78, 2.41, 42.94], [6.56, 7.61, 40.31], [4.78, 0.72, 40.02], [6.56, 2.84, 37.92], [4.78, 1.24, 37.63], [6.59, 0.34, 34.78], [4.83, 7.11, 34.84], [6.52, 0.68, 32.39], [4.81, 2.43, 31.91], [2.99, 4.61, 56.33], [1.21, 3.01, 56.02], [2.99, 5.12, 53.96], [1.21, 6.72, 53.66], [3.0, 3.36, 50.93], [1.22, 4.97, 50.64], [3.0, 7.09, 48.54], [1.22, 5.49, 48.25], [3.0, 4.53, 45.62], [1.22, 2.93, 45.32], [3.0, 5.06, 43.23], [1.22, 6.66, 42.94], [3.0, 3.36, 40.31], [1.22, 4.97, 40.02], [3.0, 7.09, 37.92], [1.22, 5.49, 37.63], [3.02, 4.36, 34.85], [1.32, 2.69, 34.43], [3.03, 4.94, 32.49], [1.26, 6.58, 32.21], [2.99, 0.36, 56.33], [1.21, 7.26, 56.02], [2.99, 0.87, 53.96], [1.21, 2.48, 53.66], [3.0, 7.61, 50.93], [1.22, 0.72, 50.64], [3.0, 2.84, 48.54], [1.22, 1.24, 48.25], [3.0, 0.28, 45.62], [1.22, 7.18, 45.32], [3.0, 0.81, 43.23], [1.22, 2.41, 42.94], [3.0, 7.61, 40.31], [1.22, 0.72, 40.02], [3.0, 2.84, 37.92], [1.22, 1.24, 37.63], [3.06, 0.04, 35.43], [1.27, 7.2, 34.57], [2.98, 0.86, 31.39], [1.12, 2.38, 31.95]], "relaxed_positions_A": [[1.29, 3.07, 7.67], [2.2, 7.25, 7.82], [3.2, 1.19, 8.57], [0.12, 0.56, 8.92], [3.28, 4.74, 9.18], [0.04, 4.21, 9.92], [5.64, 6.61, 9.94], [5.04, 2.32, 10.22], [1.46, 0.54, 11.6], [2.11, 4.63, 11.9], [3.61, 7.09, 11.89], [0.0, 6.61, 12.65], [3.56, 2.12, 13.02], [0.0, 1.61, 13.8], [5.68, 4.11, 13.85], [5.0, 8.17, 14.13], [1.44, 6.52, 15.42], [2.12, 2.09, 15.7], [3.56, 4.59, 15.75], [0.0, 4.08, 16.53], [3.56, 8.09, 16.9], [0.0, 7.58, 17.69], [5.68, 1.58, 17.73], [5.0, 5.65, 18.01], [1.44, 4.0, 19.31], [2.12, 8.07, 19.58], [3.56, 2.07, 19.63], [0.0, 1.56, 20.42], [3.56, 5.56, 20.79], [0.0, 5.05, 21.57], [5.68, 7.55, 21.62], [5.0, 3.12, 21.9], [1.44, 1.47, 23.19], [2.12, 5.54, 23.47], [3.56, 8.04, 23.51], [0.0, 7.53, 24.3], [3.55, 2.98, 24.68], [7.13, 2.41, 25.48], [5.74, 4.96, 25.32], [4.97, 0.55, 25.8], [1.53, 7.42, 27.1], [2.12, 3.01, 27.38], [3.59, 5.38, 27.13], [7.02, 4.98, 27.97], [3.55, 0.59, 28.79], [6.75, 8.3, 28.89], [5.9, 2.39, 29.25], [4.83, 6.39, 29.44], [6.57, 4.65, 56.28], [4.79, 3.05, 55.96], [6.57, 5.17, 53.91], [4.79, 6.77, 53.61], [6.57, 3.41, 50.88], [4.8, 5.01, 50.59], [6.58, 7.13, 48.48], [4.8, 5.53, 48.2], [6.58, 4.58, 45.57], [4.8, 2.98, 45.27], [6.58, 5.1, 43.18], [4.8, 6.7, 42.89], [6.57, 3.41, 40.26], [4.8, 5.01, 39.97], [6.58, 7.13, 37.87], [4.8, 5.53, 37.58], [6.61, 4.28, 34.88], [4.78, 2.77, 34.68], [6.55, 5.06, 32.55], [4.73, 6.67, 32.4], [6.57, 0.4, 56.28], [4.79, 7.3, 55.96], [6.57, 0.92, 53.91], [4.79, 2.52, 53.61], [6.57, 7.66, 50.88], [4.8, 0.76, 50.59], [6.58, 2.88, 48.48], [4.8, 1.28, 48.2], [6.58, 0.33, 45.57], [4.8, 7.22, 45.27], [6.58, 0.85, 43.18], [4.8, 2.45, 42.89], [6.57, 7.66, 40.26], [4.8, 0.76, 39.97], [6.58, 2.88, 37.87], [4.8, 1.28, 37.58], [6.6, 0.35, 34.79], [4.84, 7.11, 34.86], [6.53, 0.67, 32.39], [4.82, 2.4, 31.94], [3.01, 4.65, 56.28], [1.23, 3.05, 55.96], [3.01, 5.17, 53.91], [1.22, 6.77, 53.61], [3.01, 3.41, 50.88], [1.23, 5.01, 50.59], [3.01, 7.13, 48.48], [1.24, 5.53, 48.2], [3.02, 4.58, 45.57], [1.24, 2.98, 45.27], [3.02, 5.1, 43.18], [1.23, 6.7, 42.89], [3.01, 3.41, 40.26], [1.23, 5.01, 39.97], [3.01, 7.13, 37.87], [1.24, 5.53, 37.58], [3.02, 4.36, 34.84], [1.31, 2.68, 34.42], [3.02, 4.93, 32.5], [1.27, 6.57, 32.22], [3.01, 0.4, 56.28], [1.23, 7.3, 55.96], [3.01, 0.92, 53.91], [1.22, 2.52, 53.61], [3.01, 7.66, 50.88], [1.23, 0.76, 50.59], [3.01, 2.88, 48.48], [1.24, 1.28, 48.2], [3.02, 0.33, 45.57], [1.24, 7.22, 45.27], [3.02, 0.85, 43.18], [1.23, 2.45, 42.89], [3.01, 7.66, 40.26], [1.23, 0.76, 39.97], [3.01, 2.88, 37.87], [1.24, 1.28, 37.58], [3.07, -0.0, 35.5], [1.28, 7.21, 34.57], [2.97, 0.89, 31.42], [1.1, 2.39, 31.96]], "largest_force_eV_per_A": 0.033}, "run_times": ["structure search with the learned potential PET-MAD and D3 (128 atoms): 269 s on 16 vCPUs (AMD EPYC).", "r²SCAN+rVV10 potentials and edges of a bulk crystal in our DFT code, 2 runs (8 atoms): 6 s each on 16 vCPUs (AMD EPYC, Intel Xeon).", "HSE06 band edges of a bulk crystal in our DFT code, 2 runs (8 atoms): 6 to 19 s each on 16 vCPUs (AMD EPYC).", "r²SCAN+rVV10 relaxation of a slab in our DFT code, 3 runs (48 to 128 atoms): 44 to 225 s each on 16 vCPUs (Intel Xeon).", "r²SCAN+rVV10 single point of a slab in our DFT code, 3 runs (48 to 128 atoms): 71 to 241 s each on 16 vCPUs (AMD EPYC, Intel Xeon)."]}